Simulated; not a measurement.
{"property": "nucleation of a metal on a surface: a small cluster", "metal": "Mo", "atoms": 2, "substrate": "bare bixbyite In₂O₃(111)", "series": ["Mo clusters on bare bixbyite In₂O₃(111), by the number of atoms", "Clusters of 2 atoms on bare bixbyite In₂O₃(111), by the metal", "Clusters of 2 Mo atoms, by the substrate"], "slab": "The slab was cut from the bulk crystal, with 3 trilayers, of which the lowest is held. Its back is bare and relaxed. Its cell has 120 atoms. A metal can give electrons to this oxide's low empty band. Its energies would then depend more on the cell, the k-mesh and any self-trapping, which weren't tested here.", "method": "Plane-wave PAW DFT, with a dipole correction, a 2×2 k-mesh and 0.03 eV of Gaussian smearing, from which the energies are extrapolated to none. r²SCAN+rVV10 (cutoff 570 eV) chose the structures. PBEsol (510 eV) and rev-vdW-DF2 (510 eV) relaxed those again wherever they give a value, with no wider search. All are on r²SCAN+rVV10's lattice. HSE06+D3(BJ) (510 eV) gives single points on r²SCAN+rVV10's structures. In the DFT code each final energy had a search for lower electronic states with collinear spins, which doesn't try every magnetic order. There is no spin–orbit, zero-point or thermal term, and no vibrations were calculated. The free atom is in each method's lowest state, which needn't be the real atom's.", "search": "The learned potentials PET-MAD-S v1.6.0 and PET-OMat-S v1.0.0 (with D3) and a third one relaxed 486 random, grown and altered starts, some of them as deep as the lone adatom, and any that split or came within 4.3 Å of its periodic image was dropped. r²SCAN+rVV10 at 450 eV on a 1×1 k-mesh shifted off Γ began to relax 15 of their low structures, and went on with 4, of which 2 had the full settings. A potential also chose some of the relaxations' steps, but every structure here ends on DFT's own forces (at most 0.06 eV/Å, or 0.08 in the other relaxed methods). The lone adatom was relaxed from a structure that another search had found.", "definitions": "On the learned potentials most of this metal's clusters break bonds of this surface, so flat and heaped ones aren't compared. The energies are of the lowest structure that was met by relaxing clusters onto the surface, and include any reaction, so the binding against free atoms is only a lower bound. A positive binding is a gain.", "known_errors": "This method missed our own marks against measurements. In r²SCAN+rVV10, dimers' binding on metals had a median error of 47% (0.09 eV; always guessing the measured median gives 34%), too strong in 6 of 14, with the right sign in 10 of 11 changes over 0.1 eV. Lone atoms' binding, nearly all on metals, had a median error of 26% (0.53 eV; always guessing the measured median gives 15%), too strong in 21 of 26, with the right sign in 48 of 62 changes over 0.1 eV. Whether the flat cluster of six is the lower gave the observed wetting in 50 of 59 pairs, and wrongly said 'wets' in 9 and 'does not wet' in 0, while guessing that metals alone are wetted gets 50. No nitride, silica or passivated face was among these. A search of twice the effort from another seed, on 5 random pairs of this sort, ended over 0.1 eV lower for 3 of 10 structures and as much higher for 1 (by at most 0.6 eV, or 4% of that one's binding against free atoms).", "doubts": ["Some of these results are doubtful; see the notes after them."], "energies_eV": {"binding per atom, against lone adatoms": {"r²SCAN+rVV10": -0.64, "PBEsol": -1.22, "rev-vdW-DF2": -1.16, "HSE06+D3(BJ)": -0.42}, "energy per atom over the bulk metal": {"r²SCAN+rVV10": 0.27, "PBEsol": 0.26, "rev-vdW-DF2": -0.17}, "binding per atom, against free atoms": {"r²SCAN+rVV10": 5.72, "PBEsol": 6.86, "rev-vdW-DF2": 6.93, "HSE06+D3(BJ)": 5.6}}, "agreement_on_the_sign": {"binding per atom, against lone adatoms": "all 4 methods agree"}, "structures_in_r²SCAN+rVV10": {"surface_cell_ang": [[14.32, 0.0], [-7.16, 12.4]], "lowest": {"shape": "a line", "distances_between_neighbours_ang": [3.32], "each_atom's_nearest_in_the_slab_ang": ["O 2.09, O 2.12, O 2.12, O 2.12, O 2.13, O 2.15", "O 2.03, O 2.04, O 2.05, O 2.11, O 2.13"], "heights_over_the_clean_slab's_highest_atom_but_H_ang": [-1.09, -1.14], "slab_bonds_parted": {"In–In": 5, "In–O": 7}, "largest_move_of_a_slab_atom_but_H_ang": 3.29, "bader_charge_e": 3.79, "atoms'_Hirshfeld_moments_muB": [2.4, 2.3], "moment_of_the_cell_muB": 6.0, "highest_filled_and_lowest_empty_level_on_the_mesh_from_the_vacuum_eV": [-3.94, -3.87], "binding_within_the_cluster_lifted_off_and_frozen_eV": 0.77, "binding_of_that_frozen_cluster_to_the_slab_eV": 10.66, "distance_to_its_periodic_image_ang": 11.0, "atoms_from_its_middle_ang": ["Mo -0.91 -1.39 0.03", "Mo 0.91 1.39 -0.03"], "nearest_slab_atoms_ang": ["O 2.29 2.80 -0.49", "O 0.71 -0.43 -0.94", "O -0.58 2.62 -0.70", "O -2.50 -0.44 -0.95", "O 2.64 0.45 0.75", "O -0.74 0.49 0.98", "O -0.92 -3.24 -1.00", "O 0.68 -2.30 1.11", "O -2.51 -2.36 1.08", "In 0.66 -0.40 2.66", "In 0.58 -4.29 0.10", "In -4.19 -1.18 0.15", "In 2.50 -1.53 -0.07", "In -2.48 1.61 -0.01", "In -2.74 -4.24 -0.15", "In 4.27 1.83 0.29"]}}, "states_in_HSE06+D3(BJ)": {"lowest": {"moment_of_the_cell_muB": 6.0, "highest_filled_and_lowest_empty_level_on_the_mesh_from_the_vacuum_eV": [-3.74, -3.6]}, "clean slab": {"band_edges_from_the_vacuum_on_a_3x3_mesh_through_Gamma_eV": [-7.18, -4.8]}}, "lone_adatom": {"binding_against_the_free_atom_eV": {"r²SCAN+rVV10": 6.36, "PBEsol": 8.07, "rev-vdW-DF2": 8.09, "HSE06+D3(BJ)": 6.02}, "in_r²SCAN+rVV10": {"each_atom's_nearest_in_the_slab_ang": ["O 1.93, O 1.98, O 2.07, O 2.09, O 2.12, O 2.14"], "heights_over_the_clean_slab's_highest_atom_but_H_ang": [-0.97], "slab_bonds_parted": {"In–In": 4, "In–O": 4}, "largest_move_of_a_slab_atom_but_H_ang": 3.02, "bader_charge_e": 2.29, "atoms'_Hirshfeld_moments_muB": [1.5], "moment_of_the_cell_muB": 2.0, "highest_filled_and_lowest_empty_level_on_the_mesh_from_the_vacuum_eV": [-4.08, -4.01]}}, "free_atom's_unpaired_electrons": {"r²SCAN+rVV10": 6.0, "PBEsol": 6.0, "rev-vdW-DF2": 6.0, "HSE06+D3(BJ)": 6.0}, "bulk_metal_cohesive_energy_eV": {"r²SCAN+rVV10": 5.99, "PBEsol": 7.12, "rev-vdW-DF2": 6.76}, "clean_slab_in_r²SCAN+rVV10": {"band_edges_from_the_vacuum_on_a_3x3_mesh_through_Gamma_eV": [-6.5, -5.1]}, "notes_on_the_results": {"doubts": ["The lone adatom lies 1.0 Å below the slab's highest atom but H, and so in the surface or a hollow of it.", "An atom of the lowest cluster lies 1.1 Å below the slab's highest atom but H, and so in the surface or a hollow of it.", "The cluster that the energies use lies wholly beneath the slab's top layer, so they say nothing of how the metal binds to this surface or wets it.", "On the learned potentials, bonds of the slab parted under 56% of the clusters of four that were let down on it. Such structures are many, so a lower one may well have been missed, for the lone adatom too.", "The program questioned the state or energy of the lone adatom in HSE06+D3(BJ) (gap_may_close) and the lowest cluster in HSE06+D3(BJ) (gap_may_close)."]}, "run_times": ["relaxations with a learned potential, and not DFT, 3 runs (121 to 122 atoms): 7 to 10 s each on one shared H100.", "search for a cluster's structures on the learned potential PET-MAD-S v1.6.0, 2 runs (121 to 122 atoms): 585 to 1,220 s each on 8 vCPUs (AMD EPYC, Intel Xeon).", "search for a cluster's structures on the learned potential PET-OMat-S v1.0.0, 2 runs (121 to 122 atoms): 457 to 760 s each on 8 vCPUs (AMD EPYC, Intel Xeon).", "r²SCAN+rVV10 points of a first look at a cluster, in the DFT code, 10 runs (121 to 122 atoms): 324 to 1,601 s each on 8 vCPUs (AMD EPYC 9755, Intel Xeon).", "r²SCAN+rVV10 points of a first look at a cluster (first steps chosen on PET-MAD-S v1.6.0, corrected to them), in the DFT code, 2 runs (121 to 122 atoms): 681 to 1,009 s each on 8 vCPUs (AMD EPYC 9755).", "r²SCAN+rVV10 points of a first look at a cluster (first steps chosen on PET-OMat-S v1.0.0, corrected to them), in the DFT code, 4 runs (121 to 122 atoms): 399 to 925 s each on 8 vCPUs (AMD EPYC 9755).", "r²SCAN+rVV10 points that relax a cluster (first steps chosen on PET-MAD-S v1.6.0, corrected to them), in the DFT code, 2 runs (121 to 122 atoms): 998 to 1,495 s each on 8 vCPUs (AMD EPYC 9755).", "r²SCAN+rVV10 points that relax a cluster, with the search for lower states (first steps chosen on PET-MAD-S v1.6.0, corrected to them), in the DFT code, 2 runs (121 to 122 atoms): 2,724 to 3,618 s each on 16 vCPUs (AMD EPYC, Intel Xeon).", "search for a cluster's structures at the lone adatom's depth, on the learned potential PET-MAD-S v1.6.0, 2 runs (122 atoms): 348 to 351 s each on 16 vCPUs (AMD EPYC).", "search for a cluster's structures at the lone adatom's depth, on the learned potential PET-OMat-S v1.0.0, 2 runs (122 atoms): 194 to 255 s each on 16 vCPUs (AMD EPYC, Intel Xeon).", "r²SCAN+rVV10 points of a first look at a cluster (first steps chosen on PET-MAD-S v1.6.0, corrected to them), in the DFT code, 3 runs (122 atoms): 29 to 40 s each on one H100.", "r²SCAN+rVV10 points of a first look at a cluster (first steps chosen on PET-OMat-S v1.0.0, corrected to them), in the DFT code, 4 runs (122 atoms): 26 to 40 s each on one H100.", "r²SCAN+rVV10 points that relax a cluster (first steps chosen on PET-OMat-S v1.0.0, corrected to them), in the DFT code, 3 runs (122 atoms): 14 to 27 s each on one H100.", "r²SCAN+rVV10 points that relax a cluster, with the search for lower states (first steps chosen on PET-OMat-S v1.0.0, corrected to them), in the DFT code (122 atoms): 53 s on one H100.", "PBEsol points that relax a cluster, with the search for lower states (first steps chosen on PET-OMat-S v1.0.0, corrected to them), in the DFT code (122 atoms): 82 s on one H100.", "rev-vdW-DF2 points that relax a cluster, with the search for lower states (first steps chosen on PET-OMat-S v1.0.0, corrected to them), in the DFT code (122 atoms): 97 s on one H100.", "HSE06+D3(BJ) single point of a cluster on its slab, with the search for lower states, in the DFT code, 2 runs (121 to 122 atoms): 119 to 130 s each on one H100.", "r²SCAN+rVV10 single points of a cluster lifted off its slab, with the search for lower states, in the DFT code (2 atoms): 16 s on one H100.", "r²SCAN+rVV10 relaxation of a clean slab (120 atoms): 745 s on 16 vCPUs (AMD EPYC 9755).", "test of whether clusters break a slab's bonds, on the learned potential PET-MAD-S v1.6.0 (124 atoms): 286 s on 4 vCPUs (AMD EPYC).", "test of whether clusters break a slab's bonds, on the learned potential PET-OMat-S v1.0.0 (124 atoms): 154 s on 4 vCPUs (Intel Xeon).", "drawing of a cluster's random starts, 5 runs (121 to 123 atoms): 3 to 4 s each on 4 vCPUs (AMD EPYC).", "r²SCAN+rVV10 points that relax a cluster (first steps chosen on PET-OMat-S v1.0.0, corrected to them), in the DFT code (121 atoms): 1,664 s on 8 vCPUs (AMD EPYC 9755).", "PBEsol relaxation of a clean slab, 2 runs (120 atoms): 39 to 640 s each on 16 vCPUs (AMD EPYC, Intel Xeon).", "PBEsol points that relax a cluster, with the search for lower states (first steps chosen on PET-MAD-S v1.6.0, corrected to them), in the DFT code (121 atoms): 785 s on 16 vCPUs (Intel Xeon 6975P-C).", "rev-vdW-DF2 relaxation of a clean slab, 2 runs (120 atoms): 103 to 261 s each on 16 vCPUs (AMD EPYC, Intel Xeon).", "rev-vdW-DF2 points that relax a cluster, with the search for lower states (first steps chosen on PET-MAD-S v1.6.0, corrected to them), in the DFT code (121 atoms): 1,075 s on 16 vCPUs (Intel Xeon).", "HSE06+D3(BJ) single point of a cluster on its slab, with the search for lower states, in the DFT code (121 atoms): 4,896 s on 32 vCPUs (AMD EPYC 9755).", "r²SCAN+rVV10 points that relax a cluster, with the search for lower states, in the DFT code (121 atoms): 36 s on one H100.", "PBEsol points that relax a cluster, with the search for lower states, in the DFT code (121 atoms): 59 s on one H100.", "rev-vdW-DF2 points that relax a cluster, with the search for lower states, in the DFT code (121 atoms): 82 s on one H100.", "r²SCAN+rVV10 single point of a clean slab, with the search for lower states, in the DFT code (120 atoms): 225 s on 16 vCPUs (AMD EPYC).", "r²SCAN+rVV10 states of a free atom in the DFT code (1 atoms): 34 s on 8 vCPUs (AMD EPYC).", "r²SCAN+rVV10 relaxation of a bulk metal in the DFT code (1 atoms): 11 s on 8 vCPUs (AMD EPYC).", "r²SCAN+rVV10 single point of a clean slab, for its band edges, in the DFT code (120 atoms): 33 s on 32 vCPUs (AMD EPYC).", "PBEsol single point of a clean slab, with the search for lower states, in the DFT code (120 atoms): 249 s on 16 vCPUs (Intel Xeon 6975P-C).", "PBEsol states of a free atom in the DFT code (1 atoms): 13 s on 8 vCPUs (AMD EPYC).", "PBEsol relaxation of a bulk metal in the DFT code (1 atoms): 8 s on 8 vCPUs (AMD EPYC).", "rev-vdW-DF2 single point of a clean slab, with the search for lower states, in the DFT code (120 atoms): 457 s on 16 vCPUs (Intel Xeon).", "rev-vdW-DF2 states of a free atom in the DFT code (1 atoms): 24 s on 8 vCPUs (AMD EPYC).", "rev-vdW-DF2 relaxation of a bulk metal in the DFT code (1 atoms): 8 s on 8 vCPUs (AMD EPYC).", "HSE06+D3(BJ) single point of a clean slab, with the search for lower states, in the DFT code (120 atoms): 1,330 s on 32 vCPUs (AMD EPYC).", "HSE06+D3(BJ) states of a free atom in the DFT code (1 atoms): 25 s on 8 vCPUs (AMD EPYC).", "HSE06+D3(BJ) single point of a clean slab, for its band edges, in the DFT code (120 atoms): 522 s on 32 vCPUs (AMD EPYC 9755)."]}